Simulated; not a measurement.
{"series": "Ir clusters on bare monoclinic WO₃(001)", "what_changes": "the number of atoms", "about": "These values are gathered from the members' own records, and the series may have further members that aren't given here. A pair of members is compared in the methods that have both. The methods disagree on it if two put it in opposite orders, each by more than any stated margin, and it's otherwise too close to tell if one is within that margin. Signs are counted likewise. A percentage is null where the mean size is within the margin. Agreement between methods doesn't show that they're right.", "quantities": [{"quantity": "heaped less flat, for the whole cluster (positive if flat is lower), in eV", "methods_and_checks": ["Slab DFT in our DFT code, on the lowest flat and heaped clusters that a search with learned potentials and DFT found. Each semilocal method relaxed those, and any hybrid's or VASP's values are single points. A positive binding is a gain. One that breaks or much stretches a bond of the slab counts as reacted, and is used only where no other was found, or where most clusters react. A cluster is heaped if an atom sits on top of others, or stands over 1.2 Å above one and clearly further from the slab, so an upright one counts. Any other is called flat, and can be tilted, puckered or even three-dimensional. Either may be a saddle. This method missed our own marks against measurements. In r²SCAN+rVV10, dimers' binding on metals had a median error of 47% (0.09 eV; always guessing the measured median gives 34%), too strong in 6 of 14, with the right sign in 10 of 11 changes over 0.1 eV. Lone atoms' binding, nearly all on metals, had a median error of 26% (0.53 eV; always guessing the measured median gives 15%), too strong in 21 of 26, with the right sign in 48 of 62 changes over 0.1 eV. Whether the flat cluster of six is the lower gave the observed wetting in 50 of 59 pairs, and wrongly said 'wets' in 9 and 'does not wet' in 0, while guessing that metals alone are wetted gets 50. No nitride, silica or passivated face was among these. The search can miss a form's lowest cluster, and the slab, its mesh or a sheet's cell can be too small. A search of twice the effort from another seed, on 25 random pairs whose surface mostly stays intact, ended over 0.1 eV lower for 8 of 129 structures and as much higher for 1 (by at most 1.2 eV, or 11% of that one's binding against free atoms). It found 6 forms that the first hadn't, and missed 3. With a denser mesh (and a metal one layer thicker) or a wider sheet, the binding per atom of 12 clusters of four against free atoms moved by at most 0.09 eV (2%). Heaped less flat moved by at most 0.11 eV (10% of its mean size), but for one case whose new search missed the lowest heap, by 2.0 eV."], "members": [{"member": "2 atoms", "note": "Its own record lists doubts.", "r²SCAN+rVV10": 0.5, "PBEsol": 0.65, "rev-vdW-DF2": 0.53, "HSE06+D3(BJ)": 0.38}, {"member": "3 atoms", "note": "Its own record lists doubts.", "r²SCAN+rVV10": 0.72, "PBEsol": 0.9, "rev-vdW-DF2": 0.52}, {"member": "4 atoms", "note": "Its own record lists doubts.", "r²SCAN+rVV10": 1.05, "PBEsol": 0.96, "rev-vdW-DF2": 0.99, "HSE06+D3(BJ)": 0.7}, {"member": "5 atoms", "note": "Its flat form's atoms differ in height by 1.5 Å, so that form isn't a level layer. Its own record lists doubts.", "r²SCAN+rVV10": -1.16, "PBEsol": -1.53, "rev-vdW-DF2": -1.31}, {"member": "6 atoms", "note": "Its own record lists doubts.", "r²SCAN+rVV10": -2.11, "PBEsol": -2.38, "rev-vdW-DF2": -2.25, "HSE06+D3(BJ)": -2.35}], "agreement": {"margin": 0.05, "all methods": {"on_each_member's_sign": {"agree": 5, "disagree": 0}, "on_each_pair's_order": {"agree": 9, "disagree": 0, "too_close_to_tell": 1}}, "PBEsol against r²SCAN+rVV10": {"on_each_member's_sign": {"agree": 5, "disagree": 0}, "on_each_pair's_order": {"agree": 10, "disagree": 0}, "mean_difference": -0.08, "mean_absolute_difference_as_percent_of_the_mean_size": 19.1, "mean_absolute_difference_in_changes_between_members_as_percent_of_their_mean_size": 18.5}, "rev-vdW-DF2 against r²SCAN+rVV10": {"on_each_member's_sign": {"agree": 5, "disagree": 0}, "on_each_pair's_order": {"agree": 9, "disagree": 0, "too_close_to_tell": 1}, "mean_difference": -0.104, "mean_absolute_difference_as_percent_of_the_mean_size": 10.5, "mean_absolute_difference_in_changes_between_members_as_percent_of_their_mean_size": 6.7}, "HSE06+D3(BJ) against r²SCAN+rVV10": {"on_each_member's_sign": {"agree": 3, "disagree": 0}, "on_each_pair's_order": {"agree": 3, "disagree": 0}, "mean_difference": -0.237, "mean_absolute_difference_as_percent_of_the_mean_size": 19.4, "mean_absolute_difference_in_changes_between_members_as_percent_of_their_mean_size": 7.3}}}, {"quantity": "binding of the last atom, against a lone adatom, in eV", "methods_and_checks": ["Slab DFT in our DFT code, on the lowest flat and heaped clusters that a search with learned potentials and DFT found. Each semilocal method relaxed those, and any hybrid's or VASP's values are single points. A positive binding is a gain. One that breaks or much stretches a bond of the slab counts as reacted, and is used only where no other was found, or where most clusters react. A cluster is heaped if an atom sits on top of others, or stands over 1.2 Å above one and clearly further from the slab, so an upright one counts. Any other is called flat, and can be tilted, puckered or even three-dimensional. Either may be a saddle. This method missed our own marks against measurements. In r²SCAN+rVV10, dimers' binding on metals had a median error of 47% (0.09 eV; always guessing the measured median gives 34%), too strong in 6 of 14, with the right sign in 10 of 11 changes over 0.1 eV. Lone atoms' binding, nearly all on metals, had a median error of 26% (0.53 eV; always guessing the measured median gives 15%), too strong in 21 of 26, with the right sign in 48 of 62 changes over 0.1 eV. Whether the flat cluster of six is the lower gave the observed wetting in 50 of 59 pairs, and wrongly said 'wets' in 9 and 'does not wet' in 0, while guessing that metals alone are wetted gets 50. No nitride, silica or passivated face was among these. The search can miss a form's lowest cluster, and the slab, its mesh or a sheet's cell can be too small. A search of twice the effort from another seed, on 25 random pairs whose surface mostly stays intact, ended over 0.1 eV lower for 8 of 129 structures and as much higher for 1 (by at most 1.2 eV, or 11% of that one's binding against free atoms). It found 6 forms that the first hadn't, and missed 3. With a denser mesh (and a metal one layer thicker) or a wider sheet, the binding per atom of 12 clusters of four against free atoms moved by at most 0.09 eV (2%). Heaped less flat moved by at most 0.11 eV (10% of its mean size), but for one case whose new search missed the lowest heap, by 2.0 eV."], "members": [{"member": "2 atoms", "note": "Its own record lists doubts.", "r²SCAN+rVV10": 0.68, "PBEsol": 0.64, "rev-vdW-DF2": 0.7, "HSE06+D3(BJ)": 0.7}, {"member": "3 atoms", "note": "Its own record lists doubts.", "r²SCAN+rVV10": 1.51, "PBEsol": 1.28, "rev-vdW-DF2": 1.44}, {"member": "4 atoms", "note": "Its own record lists doubts.", "r²SCAN+rVV10": 2.6, "PBEsol": 2.37, "rev-vdW-DF2": 2.73}, {"member": "5 atoms", "note": "Its flat form's atoms differ in height by 1.5 Å, so that form isn't a level layer. Its own record lists doubts.", "r²SCAN+rVV10": 1.65, "PBEsol": 1.98, "rev-vdW-DF2": 1.83}, {"member": "6 atoms", "note": "Its own record lists doubts.", "r²SCAN+rVV10": 1.76, "PBEsol": 1.51, "rev-vdW-DF2": 1.78}], "agreement": {"margin": 0.05, "all methods": {"on_each_member's_sign": {"agree": 5, "disagree": 0}, "on_each_pair's_order": {"agree": 9, "disagree": 1}}, "PBEsol against r²SCAN+rVV10": {"on_each_member's_sign": {"agree": 5, "disagree": 0}, "on_each_pair's_order": {"agree": 9, "disagree": 1}, "mean_difference": -0.084, "mean_absolute_difference_as_percent_of_the_mean_size": 13.2, "mean_absolute_difference_in_changes_between_members_as_percent_of_their_mean_size": 33.0}, "rev-vdW-DF2 against r²SCAN+rVV10": {"on_each_member's_sign": {"agree": 5, "disagree": 0}, "on_each_pair's_order": {"agree": 9, "disagree": 0, "too_close_to_tell": 1}, "mean_difference": 0.056, "mean_absolute_difference_as_percent_of_the_mean_size": 5.1, "mean_absolute_difference_in_changes_between_members_as_percent_of_their_mean_size": 14.9}}}, {"quantity": "energy per atom over the bulk metal, in eV", "methods_and_checks": ["Slab DFT in our DFT code, on the lowest flat and heaped clusters that a search with learned potentials and DFT found. Each semilocal method relaxed those, and any hybrid's or VASP's values are single points. A positive binding is a gain. One that breaks or much stretches a bond of the slab counts as reacted, and is used only where no other was found, or where most clusters react. A cluster is heaped if an atom sits on top of others, or stands over 1.2 Å above one and clearly further from the slab, so an upright one counts. Any other is called flat, and can be tilted, puckered or even three-dimensional. Either may be a saddle. This method missed our own marks against measurements. In r²SCAN+rVV10, dimers' binding on metals had a median error of 47% (0.09 eV; always guessing the measured median gives 34%), too strong in 6 of 14, with the right sign in 10 of 11 changes over 0.1 eV. Lone atoms' binding, nearly all on metals, had a median error of 26% (0.53 eV; always guessing the measured median gives 15%), too strong in 21 of 26, with the right sign in 48 of 62 changes over 0.1 eV. Whether the flat cluster of six is the lower gave the observed wetting in 50 of 59 pairs, and wrongly said 'wets' in 9 and 'does not wet' in 0, while guessing that metals alone are wetted gets 50. No nitride, silica or passivated face was among these. The search can miss a form's lowest cluster, and the slab, its mesh or a sheet's cell can be too small. A search of twice the effort from another seed, on 25 random pairs whose surface mostly stays intact, ended over 0.1 eV lower for 8 of 129 structures and as much higher for 1 (by at most 1.2 eV, or 11% of that one's binding against free atoms). It found 6 forms that the first hadn't, and missed 3. With a denser mesh (and a metal one layer thicker) or a wider sheet, the binding per atom of 12 clusters of four against free atoms moved by at most 0.09 eV (2%). Heaped less flat moved by at most 0.11 eV (10% of its mean size), but for one case whose new search missed the lowest heap, by 2.0 eV."], "members": [{"member": "2 atoms", "note": "Its own record lists doubts.", "r²SCAN+rVV10": 3.42, "PBEsol": 3.31, "rev-vdW-DF2": 3.32}, {"member": "3 atoms", "note": "Its own record lists doubts.", "r²SCAN+rVV10": 3.03, "PBEsol": 2.99, "rev-vdW-DF2": 2.96}, {"member": "4 atoms", "note": "Its own record lists doubts.", "r²SCAN+rVV10": 2.56, "PBEsol": 2.56, "rev-vdW-DF2": 2.45}, {"member": "5 atoms", "note": "Its flat form's atoms differ in height by 1.5 Å, so that form isn't a level layer. Its own record lists doubts.", "r²SCAN+rVV10": 2.47, "PBEsol": 2.37, "rev-vdW-DF2": 2.33}, {"member": "6 atoms", "note": "Its own record lists doubts.", "r²SCAN+rVV10": 2.39, "PBEsol": 2.33, "rev-vdW-DF2": 2.25}], "agreement": {"margin": 0.04, "all methods": {"on_each_member's_sign": {"agree": 5, "disagree": 0}, "on_each_pair's_order": {"agree": 9, "disagree": 0, "too_close_to_tell": 1}}, "PBEsol against r²SCAN+rVV10": {"on_each_member's_sign": {"agree": 5, "disagree": 0}, "on_each_pair's_order": {"agree": 9, "disagree": 0, "too_close_to_tell": 1}, "mean_difference": -0.062, "mean_absolute_difference_as_percent_of_the_mean_size": 2.2, "mean_absolute_difference_in_changes_between_members_as_percent_of_their_mean_size": 10.7}, "rev-vdW-DF2 against r²SCAN+rVV10": {"on_each_member's_sign": {"agree": 5, "disagree": 0}, "on_each_pair's_order": {"agree": 10, "disagree": 0}, "mean_difference": -0.112, "mean_absolute_difference_as_percent_of_the_mean_size": 4.0, "mean_absolute_difference_in_changes_between_members_as_percent_of_their_mean_size": 6.9}}}]}